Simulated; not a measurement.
{"formula": "Sc(SeO3)Br", "space_group": "Pnma", "property": "band gap", "method": {"name": "HSE06, without phonons or spin–orbit coupling, but for the values that name the coupling", "program": "dft", "known_error": "In our tests on crystals other than halides to which it gave 4 to 6 eV, HSE06 missed 14 measured band gaps by 0.4 eV on average, nearly always too narrow, and 28 edges of absorption by as much, either way."}, "notes": ["HSE06's band edges were sought on its k-mesh, at points where the ground state's bands lie at or near their edges, and where its own levels pointed to a narrower gap. So a place that symmetry doesn't fix is usually taken from those bands, and is only rough.", "Coordinates of k are in the reciprocal axes of the conventional cell."], "structure": {"cell": {"a": 7.283, "b": 6.526, "c": 8.604}, "sites": [["Sc", "4c", 0.0948, 0.25, 0.0273], ["Se", "4c", 0.2141, 0.25, 0.6363], ["Br", "4c", 0.4379, 0.25, 0.1807], ["O", "4c", 0.2497, 0.25, 0.8291], ["O", "8d", 0.1303, 0.5674, 0.0723]], "relaxed_in": "r²SCAN", "starting_structure": "a guess, made by putting other elements into another crystal's structure, and relaxing or resizing it with learned potentials"}, "values": {"band_gap_eV": 4.82, "gap_type": "indirect, but nearly direct", "valence_top_at": "near k = (0, 0.42, 0)", "conduction_bottom_at": "near k = (0.43, 0.43, 0.47)", "least_direct_gap_eV": 4.84, "least_direct_gap_at": "near k = (0, 0.42, 0)", "band_gap_with_spin_orbit_eV": 4.77}, "ground_state": {"method": "r²SCAN", "program": "dft", "energy_above_hull_meV_per_atom": 0, "band_gap_eV": 3.87, "magnetic_order": "none"}, "notes_on_the_results": {"notes": ["The gap with spin–orbit coupling is HSE06's, less the 0.05 eV that the coupling takes from the gap in r²SCAN on this structure."]}, "run_times": {"this_property": ["HSE06 single point with band energies (24 atoms, 3×3×3 k-mesh, bands at 10 k-points): 88 s on 16 vCPUs (Intel Xeon).", "r²SCAN+SOC single point with band energies (24 atoms, 24 k-points, with a search for the band edges over many further k-points): 30 s on 16 vCPUs (Intel Xeon).", "Together these used 31 vCPU-minutes.", "Of these, the runs added for a study of the band edges with spin–orbit coupling (methods run: r²SCAN+SOC) used 8.0 vCPU-minutes.", "A calculation may also rest on runs that weren't added for it."]}}